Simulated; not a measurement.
{"formula": "Ti9S2", "space_group": "I4_1/amd", "property": "orbital make-up of the electronic states", "method": {"name": "r²SCAN, with Löwdin's projections of the states", "program": "our DFT code", "known_error": "In our tests on 61 crystals, our DFT code and VASP agreed within 0.05 eV on a centre and 1 point on a share nine times in ten, but another choice of orbitals often changes a share by 10 to 60% of itself, and typically moves a centre by 0.1 eV, or by 0.3 for an early metal's d and 0.7 for a metal's p."}, "notes": ["Our DFT code projects the states on free atoms' orbitals, made orthogonal by Löwdin's method, and our own script averages over energy, so counts and shares are approximate.", "A shell's centre is the mean energy of the middle 80% of its filled states, over all its element's atoms, and its marks are the means around their 10% and 90% points. Its count includes its share of the bonds, so a formally empty shell has one too.", "Energies are from the Fermi level, and states are counted down to −17 eV. A shell may have gaps between its marks, so its centre is a mean and needn't be a level. Weight in a distant band can pull a mark far out, and the centre too.", "Densities of states are of both spins, and are converged to about 5%, except beside narrow peaks and in dips. Those at the Fermi level are averaged over about 0.1 eV, so beside a steep edge they take in its tail.", "The rest of the states lies in shells that aren't named, such as most elements' outer s, or in no orbital, as between the atoms. Most metals' empty p shells aren't projected on, so their neighbours' counts and shares take in part of that weight.", "The remaining notes are on the crystal's structure and ground state.", "r²SCAN can give a metal moments that are too large, or that the real one lacks, and can choose the wrong order."], "values": {"filled_shells": {"Ti 3d": {"electrons_per_atom": 3.0, "centre_eV": -1.15, "lower_mark_eV": -3.9, "upper_mark_eV": -0.3}, "S 3p": {"electrons_per_atom": 4.5, "centre_eV": -6.12, "lower_mark_eV": -6.8, "upper_mark_eV": -4.3}}, "states_at_the_fermi_level_per_eV_per_atom": 0.78, "mean_states_per_eV_per_atom_in_ranges_from_the_fermi_level": {"−1.5 to 0 eV": 1.31, "−0.3 to 0 eV": 1.05, "0 to 0.3 eV": 0.72, "0 to 1.5 eV": 0.92}, "shares_at_the_fermi_level_percent": {"Ti 3d": 88, "S 3p": 1, "the rest": 11}, "states_at_the_fermi_level_per_eV_per_atom_of_its_element": {"Ti 3d": 0.83, "S 3p": 0.045}}, "structure": {"origin_choice": 2, "cell": {"a": 8.985, "c": 17.561}, "sites": [["Ti", "8e", 0, 0.25, 0.0094], ["Ti", "16f", 0.1739, 0, 0], ["Ti", "16h", 0, 0.0329, 0.8558], ["Ti", "16h", 0, 0.0842, 0.5689], ["Ti", "16h", 0, 0.1046, 0.2994], ["S", "16g", 0.2745, 0.5245, 0.875]], "relaxed_in": "r²SCAN", "starting_structure": "a guess, made by putting other elements into another crystal's structure, and relaxing or resizing it with learned potentials"}, "ground_state": {"method": "r²SCAN", "program": "our DFT code", "energy_above_hull_meV_per_atom": 21, "magnetic_order": "ferromagnetic"}, "notes_on_the_results": {"notes": ["Within 1.5 eV of the Fermi level the density of states, per eV and atom and averaged over about 0.1 eV, is highest (1.75) at −0.85 eV. It stays above half of that from −1.78 to −0.03 eV, which reaches beyond those 1.5 eV. Within 1.5 eV of the Fermi level it is lowest (0.68) at +0.10 eV."]}, "run_times": {"this_property": ["Our DFT code, r²SCAN single point with density of states (44 atoms, 5×5×5 k-mesh, 9×9×9 k-mesh for the density of states, spin-polarised): 17 min on 16 vCPUs (Intel Xeon)."]}}